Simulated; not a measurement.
{"property": "energy of a planar fault", "host": "ZnS", "host_structure": "wurtzite", "fault": "inversion domain boundary of Holt's type on (1 0 -1 0)", "series": ["The inversion domain boundary of Holt's type on (1 0 -1 0) in wurtzite crystals", "Planar faults in wurtzite ZnS"], "definition": "The energy is the excess over the perfect crystal, for each unit of the fault's area. The two elements change places across the boundary, so that as built like atoms bond, as many of each. As it relaxed, its two sides moved 0.6 Å sideways from the ideal structure's.", "method": "r²SCAN, with plane waves and PAW, in a periodic cell of 144 atoms with no vacuum, and two boundaries in its 60 Å. The learned potential PET-MAD relaxed 4 shaken starts, and 4 in cells doubled in the plane. r²SCAN relaxed the ideal structure, the potential's lowest and a shake of the best, with the atoms and the cell's third vector free. No atom was added or removed. The plane waves faded out smoothly about a cutoff of 360 eV, with Gaussian smearing of 0.01 eV, and energies are taken to zero width. It was relaxed on 7×2×1 k-points, and its energy is on 12×4×1. The DFT code's search for lower electronic states ran on each final structure, on the coarser mesh, and included magnetic ones. HSE06, PBEsol and LDA repeated it as single points on r²SCAN's structures, at 300, 300 and 300 eV. The structures were scaled by 0.994 for PBEsol and 0.983 for LDA, which brings the pure host to that functional's own volume. HSE06 took the coarser mesh, and its energies add r²SCAN's change from that to the finer one. There is no spin–orbit coupling, and no vibration or temperature. Neighbours are listed out to 2.85 Å, or to 1.22 times the nearest one's distance if that is more.", "known_errors": "Boundaries of this sort haven't been checked against measurements. Cells half as long again moved 14 faults' energies by 1.2 mJ/m² (0.5%) on average, and at most by 9 (2.5%). A search with about three times the starts changed none of 19 boundaries drawn at random.", "doubts": ["Some of these results are doubtful; see the notes after them."], "fault_energy_mJ_per_m2": {"r2SCAN": 2294, "HSE06": 2316, "PBEsol": 2148, "LDA": 2235}, "agreement": "The methods agree on the sign. They span 168, or 7% of their mean size.", "at_the_fault_r2SCAN": {"energy_for_each_cell_of_the_plane_meV": 6808.6, "area_of_that_cell_ang2": 47.56, "on_the_coarser_mesh_mJ_per_m2": 2294, "expansion_along_the_normal_ang": 0.276, "nearest_inequivalent_atoms": [{"element": "S", "height_ang": -2.38, "neighbours_ang": "1 Zn at 2.281, 2 Zn at 2.336, 1 Zn at 2.359", "bader_charge_e": -0.96, "moment_muB": -0.08}, {"element": "S", "height_ang": -2.33, "neighbours_ang": "2 Zn at 2.316, 1 Zn at 2.328, 1 Zn at 2.408", "bader_charge_e": -0.96, "moment_muB": 0.09}, {"element": "Zn", "height_ang": -2.22, "neighbours_ang": "1 S at 2.281, 1 S at 2.335, 2 S at 2.424", "bader_charge_e": 0.97, "moment_muB": 0.0}, {"element": "Zn", "height_ang": -2.18, "neighbours_ang": "1 S at 2.283, 1 S at 2.362, 2 S at 2.424", "bader_charge_e": 0.97, "moment_muB": -0.0}, {"element": "S", "height_ang": -1.56, "neighbours_ang": "1 Zn at 2.219, 2 Zn at 2.248", "bader_charge_e": -0.92, "moment_muB": -0.08}, {"element": "Zn", "height_ang": -1.44, "neighbours_ang": "1 S at 2.219, 2 S at 2.336, 1 Zn at 2.542", "bader_charge_e": 0.73, "moment_muB": -0.23}, {"element": "Zn", "height_ang": -1.09, "neighbours_ang": "1 Zn at 2.301, 2 S at 2.367, 1 S at 2.535", "bader_charge_e": 0.53, "moment_muB": 0.0}, {"element": "Zn", "height_ang": -1.07, "neighbours_ang": "2 S at 2.316, 1 Zn at 2.542, 1 S at 2.731", "bader_charge_e": 0.67, "moment_muB": 0.32}, {"element": "S", "height_ang": -1.04, "neighbours_ang": "1 S at 2.127, 2 Zn at 2.424, 1 Zn at 2.535", "bader_charge_e": -0.52, "moment_muB": 0.0}, {"element": "S", "height_ang": -0.96, "neighbours_ang": "1 S at 2.127, 2 Zn at 2.424, 1 Zn at 2.731", "bader_charge_e": -0.51, "moment_muB": 0.05}]}, "starts_on_the_coarser_mesh_r2SCAN": [{"start": "the ideal structure", "atoms": 72, "energy_mJ_per_m2": 155, "sideways_move_from_the_ideal_ang": 2.86, "ended": "as another structure"}, {"start": "the potential's lowest", "atoms": 72, "energy_mJ_per_m2": 2412, "sideways_move_from_the_ideal_ang": 0.59}, {"start": "the potential's lowest", "atoms": 144, "energy_mJ_per_m2": 2344, "sideways_move_from_the_ideal_ang": 0.58, "ended": "as the one given"}, {"start": "a shake of the best", "atoms": 144, "energy_mJ_per_m2": 2344, "sideways_move_from_the_ideal_ang": 0.58}], "perfect_crystal_r2SCAN": {"space_group": "P6_3mc (186)", "unstrained_cell_to_which_the_indices_refer": {"a_ang": 3.807, "b_ang": 3.807, "c_ang": 6.246, "alpha": 90.0, "beta": 90.0, "gamma": 120.0}, "bulk_modulus_at_fixed_shape_and_sites_GPa": 78, "unstrained_gap_eV": 2.78, "atoms": [{"element": "Zn", "neighbours_ang": "4 S at 2.335", "bader_charge_e": 0.98}, {"element": "S", "neighbours_ang": "4 Zn at 2.335", "bader_charge_e": -0.98}]}, "structure_r2SCAN": {"space_group": "P2/m (10)", "cell_ang": [[3.807, 0.0, 0.0], [0.0, 12.493, 0.0], [0.0, 0.773, 59.897]], "atoms_ang": ["Zn -0.010 5.757 0.859", "S -0.010 3.419 0.818", "Zn 1.893 2.633 1.915", "S 1.893 0.296 1.970", "Zn 1.893 5.759 4.177", "S 1.893 3.421 4.106", "Zn -0.010 2.634 5.195", "S -0.010 0.296 5.298", "Zn -0.010 5.754 7.513", "S -0.010 3.423 7.374", "Zn 1.893 2.650 8.468", "S 1.893 0.303 8.662", "Zn 1.893 5.676 10.857", "S 1.893 3.406 10.621", "Zn -0.010 2.943 11.950", "S -0.010 0.409 11.996", "S -0.010 6.228 14.079", "Zn -0.010 3.694 14.125", "S 1.893 3.231 15.454", "Zn 1.893 0.961 15.218", "S 1.893 6.334 17.413", "Zn 1.893 3.987 17.607", "S -0.010 3.214 18.701", "Zn -0.010 0.883 18.562", "S -0.010 6.341 20.777", "Zn -0.010 4.003 20.881", "S 1.893 3.216 21.969", "Zn 1.893 0.878 21.898", "S 1.893 6.341 24.105", "Zn 1.893 4.004 24.161", "S -0.010 3.218 25.257", "Zn -0.010 0.880 25.216", "S -0.010 6.340 27.416", "Zn -0.010 4.002 27.454", "S 1.893 3.219 28.558", "Zn 1.893 0.882 28.525", "S 1.893 6.337 30.719", "Zn 1.893 4.001 30.761", "S -0.010 3.221 31.875", "Zn -0.010 0.883 31.830", "S -0.010 6.334 34.018", "Zn -0.010 4.000 34.082", "S 1.893 3.221 35.213", "Zn 1.893 0.882 35.138", "S 1.893 6.327 37.312", "Zn 1.893 4.005 37.422", "S -0.010 3.219 38.591", "Zn -0.010 0.870 38.453", "S -0.010 6.337 40.605", "Zn -0.010 4.062 40.769", "S 1.893 3.244 42.028", "Zn 1.893 0.516 41.913", "Zn 1.893 6.894 44.059", "S 1.893 4.166 43.944", "Zn -0.010 3.348 45.203", "S -0.010 1.073 45.367", "Zn -0.010 6.540 47.519", "S -0.010 4.191 47.381", "Zn 1.893 3.404 48.550", "S 1.893 1.082 48.660", "Zn 1.893 6.528 50.834", "S 1.893 4.189 50.759", "Zn -0.010 3.410 51.890", "S -0.010 1.076 51.954", "Zn -0.010 6.526 54.142", "S -0.010 4.189 54.097", "Zn 1.893 3.409 55.211", "S 1.893 1.072 55.253", "Zn 1.893 6.528 57.447", "S 1.893 4.191 57.414", "Zn -0.010 3.407 58.518", "S -0.010 1.070 58.556", "Zn -0.010 12.006 0.862", "S -0.010 9.667 0.844", "Zn 1.893 8.878 1.932", "S 1.893 6.540 1.968", "Zn 1.893 12.007 4.179", "S 1.893 9.669 4.119", "Zn -0.010 8.879 5.203", "S -0.010 6.541 5.297", "Zn -0.010 12.001 7.514", "S -0.010 9.670 7.380", "Zn 1.893 8.895 8.471", "S 1.893 6.548 8.662", "Zn 1.893 11.923 10.857", "S 1.893 9.652 10.623", "Zn -0.010 9.189 11.951", "S -0.010 6.655 11.996", "S -0.010 12.475 14.079", "Zn -0.010 9.940 14.125", "S 1.893 9.477 15.452", "Zn 1.893 7.207 15.218", "S 1.893 12.581 17.414", "Zn 1.893 10.234 17.604", "S -0.010 9.460 18.695", "Zn -0.010 7.129 18.561", "S -0.010 12.589 20.778", "Zn -0.010 10.250 20.873", "S 1.893 9.461 21.956", "Zn 1.893 7.123 21.897", "S 1.893 12.590 24.107", "Zn 1.893 10.252 24.144", "S -0.010 9.462 25.231", "Zn -0.010 7.123 25.213", "S -0.010 12.590 27.420", "Zn -0.010 10.252 27.421", "S 1.893 9.462 28.507", "Zn 1.893 7.124 28.519", "S 1.893 12.592 30.726", "Zn 1.893 10.253 30.696", "S -0.010 9.461 31.775", "Zn -0.010 7.123 31.818", "S -0.010 12.595 34.031", "Zn -0.010 10.254 33.961", "S 1.893 9.460 35.023", "Zn 1.893 7.126 35.111", "S 1.893 12.600 37.339", "Zn 1.893 10.250 37.211", "S -0.010 9.460 38.231", "Zn -0.010 7.145 38.389", "S -0.010 12.610 40.656", "Zn -0.010 10.212 40.447", "S 1.893 9.521 41.423", "Zn 1.893 7.306 41.550", "Zn 1.893 12.597 44.422", "S 1.893 10.381 44.549", "Zn -0.010 9.691 45.525", "S -0.010 7.292 45.316", "Zn -0.010 12.757 47.583", "S -0.010 10.442 47.741", "Zn 1.893 9.653 48.762", "S 1.893 7.302 48.633", "Zn 1.893 12.776 50.861", "S 1.893 10.442 50.949", "Zn -0.010 9.648 52.011", "S -0.010 7.307 51.941", "Zn -0.010 12.779 54.154", "S -0.010 10.441 54.197", "Zn 1.893 9.649 55.276", "S 1.893 7.310 55.246", "Zn 1.893 12.779 57.453", "S 1.893 10.440 57.465", "Zn -0.010 9.650 58.551", "S -0.010 7.312 58.552"]}, "notes_on_the_results": {"doubts": ["In LDA the DFT code warned of uncompensated_moments.", "This boundary is only metastable. Another start ended as another structure, of lower energy."]}, "run_times": ["r²SCAN relaxation of the perfect crystal, in the DFT code (4 atoms): 10 s on 8 vCPUs (AMD EPYC).", "a search of a boundary's structures on the learned potential PET-MAD (72 atoms): 85 s on 16 vCPUs (AMD EPYC).", "r²SCAN relaxation of a fault, with single points of it and of the perfect crystal, in the DFT code, in which at least one calculation stopped for want of memory (144 atoms): 24,907 s on 16 vCPUs (Intel Xeon).", "HSE06 single points on r²SCAN's structures, in the DFT code (144 atoms): 1,304 s on 32 vCPUs (Intel Xeon).", "PBEsol search for the perfect crystal's volume, in the DFT code (4 atoms): 4 s on 8 vCPUs (AMD EPYC).", "PBEsol single points on r²SCAN's structures, in the DFT code (72 atoms): 137 s on 16 vCPUs (Intel Xeon).", "PBEsol single points on r²SCAN's structures, in the DFT code (144 atoms): 2,428 s on 32 vCPUs (AMD EPYC 9755).", "LDA search for the perfect crystal's volume, in the DFT code (4 atoms): 4 s on 8 vCPUs (AMD EPYC).", "LDA single points on r²SCAN's structures, in the DFT code, 2 runs (72 to 144 atoms): 75 to 1,733 s each on 16 vCPUs (Intel Xeon)."]}